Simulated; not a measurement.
{"series": "Thermal ALD from Cu(dmap)2 and Al(N(CH3)2)3 and then H2", "what_changes": "the film or its face", "about": "These values are gathered from the members' own records, and the series may have further members that aren't given here. A pair of members is compared in the methods that have both. The methods disagree on it if two put it in opposite orders, each by more than any stated margin, and it's otherwise too close to tell if one is within that margin. Signs are counted likewise. A percentage is null where the mean size is within the margin. Agreement between methods doesn't show that they're right.", "quantities": [{"quantity": "the lowest temperature at which one dose of the precursor by itself leaves a C atom a nm² in broken ligands, in K", "methods_and_checks": ["Our own mean-field simulations of thermal ALD on one face of the film, every 25 °C from 50 to 650 °C, with rate constants from plane-wave DFT: rev-vdW-DF2's structures and vibrations, and each functional's single points. Doses are 10 Pa of the precursor for 2 s and 100 Pa of each co-reactant for 10 s. optB88-vdW is close kin to rev-vdW-DF2, and RPBE has no dispersion, which can give a molecule a false barrier to landing. The model has only the film's own surface and buries free carbon only where a quantity says so, so it can miss the decomposition that ends a real window. It assumes that by-products never return, so that an uphill cycle can run, that a dose of Si or B limits itself, and that just one layer of a compound film can react in a cycle, and mixes freely. It also assumes that H and a co-reactant's own species don't crowd the precursor's, though in DFT's layers they do. Many windows rest on that, so a note gives rev-vdW-DF2's value with shared crowding where it differs. Each cycle has its own list of steps, whose choice can change a carbon-bearing precursor's growth hundreds of times, and decide whether there is any. A full layer can jam, since a step's products need their whole size in it, which can give a false lack of growth. Growth can be very sensitive to those sizes: making one residue 7% smaller cut one cycle's a hundredfold, and giving fragments that differ only in H their own sizes, in place of one, moved some onsets by over 200 K, in several functionals alike. Growth counts as the film's where it's near its composition, the precursor doesn't go on depositing with its residues, and no one foreign solid stays favoured, with over one atom a nm² of its foreign elements on the face, through all the doses (in unlimited growth, the precursor's) of the last cycle, or of most of the last ones where they swing. One usually is after some dose, so a real film may be impure. Growth doesn't count as self-limited where a longer dose of the precursor, or of a co-reactant with Al or Zn, was found to raise the deposit steeply, to several layers. All four functionals put every checked deposition from a halide, a carbonyl or RuO4 too far uphill, by about half of its enthalpy's mean size, so a lack of growth, or etching, may be false even where they agree. This model missed our pass mark against published processes (70% of each outcome right, and temperatures within 50 K, better than guessing their median and 75% in order). So did an earlier version, whose cases guided its changes. It ran at its own doses, on flat faces, and is fitted to no case, but wasn't built blind to any. Growth counted, self-limited or not, at any temperature that the paper tried, unless one foreign solid stayed favoured. The figures are rev-vdW-DF2's. Its new cases are too few for a pass. Of 6 processes that grew the metal, it grew it in 3, but all of those are just old cases with one more dose. In 6 that grew an oxide or a nitride, it grew no metal, but nothing else either. For 7 precursors, its temperatures of decomposition were a mean 219 K from the published ones (42% of the absolute temperature; +162 K with its sign), or 120 K (23%; +40 K) if their carbon can become graphite, against 85 K for guessing their median. Many of the published ones are only upper bounds, and one is disputed. On the old cases, which are no test of the changes, it grew the metal in 19 of the 24 that did (RPBE in 4, and rev-vdW-DF2 in 2 if every adsorbate crowds every other), and wrongly in 3 of the 11 that didn't. It was off by 78 K (16%; +58 K) in 18 lowest reported temperatures of growth, against 47 K for guessing, and by 267 K (50%; +255 K) in 8 of decomposition, or 126 K (24%; +37 K) with graphite, against 86 K. Temperatures outside 50 to 650 °C count as those ends, and without graphite 9 of the 15 precursors didn't decompose below 650 °C. Most of the processes that grew the metal burn the ligands of Ru, Rh or Ir, and none confirms the model's growth from a chloride, or of a silicide or an aluminide. The model also missed our pass mark on published processes for Co, Cu, Ni, Pt, W and four nitrides, with no silicide or aluminide among them. They were listed beforehand, but the model was then changed after runs on closely related cycles, and a few weren't calculated. In rev-vdW-DF2 it grew the metal in 13 of 15 that did (7 if every adsorbate crowds every other, and 4 in RPBE), though two of those were only a Cu precursor's own decomposition. The count stayed at 13 until more of nitrogen's steps were added, which made it 14, but that came after these results had been seen, so the gain is no test. It grew the metal in just 2 of 12 more that had been set aside as poorer tests. It grew a conducting nitride in 2 of 10 that did, and only from 450 °C. Of 28 that gave an oxide, another nitride or nothing, it wrongly grew the conductor in 11 (4 with that crowding), and nothing in 14. With O₂ or O₃ as the only co-reactant, all 12 processes of Co, Cu, Ni and W really gave oxides, but it gave the metal in 7. It was off by a mean 122 K (23% of the absolute temperature; +89 K with its sign) in 11 lowest reported temperatures of growth, most of all on the nitrides, against 79 K for guessing their median. In 11 temperatures of decomposition, many only bounds and none on Cu or Ni, it was off by 264 K (51%; +264 K), or 135 K (26%; +84 K) with graphite, against 66 K. Those figures count as 650 °C the 2 that didn't grow below that, and the 7 that didn't decompose (1 with graphite)."], "members": [{"member": "η₂-CuAl(001)", "note": "None up to 923 K in RPBE. With shared crowding, 573 K. Any metal from the precursor by itself grows at this compound face's rates, though it would soon cover the face, so such growth may be false. As the precursor lands, a ligand already lets go of much of its hold on the metal, so its binding includes that, and its first barriers aren't those of the whole molecule. Whether a search finds such a form is partly chance, and can make similar precursors' binding differ by over 2 eV. The precursor's carbon has no sink in the model's main runs, so any that stays shuts the face, and limits the growth by assumption. A lack of deposition by the precursor alone, or a window's upper end, is therefore no sign that it's stable. In the other limit, if its carbon can also become graphite with no barrier, which may be too easy, the precursor alone first goes on depositing at 175 °C in rev-vdW-DF2. Only bare C atoms and chains become graphite, so any other fragments can jam the face, and delay that by over 100 K. Near or below the simulated amounts of O*, DFT's layers rebuild the face or react, so their saturation is unsure, and a real face may go on reacting.", "rev-vdW-DF2": 523.0, "r²SCAN+rVV10": 523.0, "optB88-vdW": 523.0}, {"member": "θ-CuAl₂(001)", "note": "Perhaps lower in RPBE. With shared crowding, 398 K. As the precursor lands, a ligand already lets go of much of its hold on the metal, so its binding includes that, and its first barriers aren't those of the whole molecule. Whether a search finds such a form is partly chance, and can make similar precursors' binding differ by over 2 eV. The precursor's carbon has no sink in the model's main runs, so any that stays shuts the face, and limits the growth by assumption. A lack of deposition by the precursor alone, or a window's upper end, is therefore no sign that it's stable. In the other limit, if its carbon can also become graphite with no barrier, which may be too easy, the precursor alone still stops up to 650 °C in rev-vdW-DF2. Other residues, or fragments that don't reach bare C, can still shut the face, so that is no sign of stability either. Near or below the simulated amounts of Cu*, dmap* and O*, DFT's layers rebuild the face or react, so their saturation is unsure, and a real face may go on reacting.", "rev-vdW-DF2": 423.0, "r²SCAN+rVV10": 423.0, "optB88-vdW": 448.0, "RPBE": 323.0}, {"member": "θ-CuAl₂(101)", "note": "None up to 923 K in RPBE. With shared crowding, none. As the precursor lands, a ligand already lets go of much of its hold on the metal, so its binding includes that, and its first barriers aren't those of the whole molecule. Whether a search finds such a form is partly chance, and can make similar precursors' binding differ by over 2 eV. The precursor's carbon has no sink in the model's main runs, so any that stays shuts the face, and limits the growth by assumption. A lack of deposition by the precursor alone, or a window's upper end, is therefore no sign that it's stable. In the other limit, if its carbon can also become graphite with no barrier, which may be too easy, the precursor alone still stops up to 650 °C in rev-vdW-DF2. Other residues, or fragments that don't reach bare C, can still shut the face, so that is no sign of stability either. Near or below the simulated amounts of Cu*, dmap* and O*, DFT's layers rebuild the face or react, so their saturation is unsure, and a real face may go on reacting.", "rev-vdW-DF2": 423.0, "r²SCAN+rVV10": 423.0, "optB88-vdW": 398.0}], "agreement": {"margin": 25.0, "all methods but RPBE": {"on_each_member's_sign": {"agree": 3, "disagree": 0}, "on_each_pair's_order": {"agree": 2, "disagree": 0, "too_close_to_tell": 1}}, "all methods": {"on_each_member's_sign": {"agree": 3, "disagree": 0}, "on_each_pair's_order": {"agree": 2, "disagree": 0, "too_close_to_tell": 1}}, "r²SCAN+rVV10 against rev-vdW-DF2": {"on_each_member's_sign": {"agree": 3, "disagree": 0}, "on_each_pair's_order": {"agree": 2, "disagree": 0, "too_close_to_tell": 1}, "mean_difference": 0.0, "mean_absolute_difference_as_percent_of_the_mean_size": 0.0, "mean_absolute_difference_in_changes_between_members_as_percent_of_their_mean_size": 0.0}, "optB88-vdW against rev-vdW-DF2": {"on_each_member's_sign": {"agree": 3, "disagree": 0}, "on_each_pair's_order": {"agree": 2, "disagree": 0, "too_close_to_tell": 1}, "mean_difference": 0.0, "mean_absolute_difference_as_percent_of_the_mean_size": 3.7, "mean_absolute_difference_in_changes_between_members_as_percent_of_their_mean_size": 50.0}}}, {"quantity": "the width of the film's window of self-limited growth up to 400 °C, in K (25 for each temperature in it)", "methods_and_checks": ["Our own mean-field simulations of thermal ALD on one face of the film, every 25 °C from 50 to 650 °C, with rate constants from plane-wave DFT: rev-vdW-DF2's structures and vibrations, and each functional's single points. Doses are 10 Pa of the precursor for 2 s and 100 Pa of each co-reactant for 10 s. optB88-vdW is close kin to rev-vdW-DF2, and RPBE has no dispersion, which can give a molecule a false barrier to landing. The model has only the film's own surface and buries free carbon only where a quantity says so, so it can miss the decomposition that ends a real window. It assumes that by-products never return, so that an uphill cycle can run, that a dose of Si or B limits itself, and that just one layer of a compound film can react in a cycle, and mixes freely. It also assumes that H and a co-reactant's own species don't crowd the precursor's, though in DFT's layers they do. Many windows rest on that, so a note gives rev-vdW-DF2's value with shared crowding where it differs. Each cycle has its own list of steps, whose choice can change a carbon-bearing precursor's growth hundreds of times, and decide whether there is any. A full layer can jam, since a step's products need their whole size in it, which can give a false lack of growth. Growth can be very sensitive to those sizes: making one residue 7% smaller cut one cycle's a hundredfold, and giving fragments that differ only in H their own sizes, in place of one, moved some onsets by over 200 K, in several functionals alike. Growth counts as the film's where it's near its composition, the precursor doesn't go on depositing with its residues, and no one foreign solid stays favoured, with over one atom a nm² of its foreign elements on the face, through all the doses (in unlimited growth, the precursor's) of the last cycle, or of most of the last ones where they swing. One usually is after some dose, so a real film may be impure. Growth doesn't count as self-limited where a longer dose of the precursor, or of a co-reactant with Al or Zn, was found to raise the deposit steeply, to several layers. All four functionals put every checked deposition from a halide, a carbonyl or RuO4 too far uphill, by about half of its enthalpy's mean size, so a lack of growth, or etching, may be false even where they agree. This model missed our pass mark against published processes (70% of each outcome right, and temperatures within 50 K, better than guessing their median and 75% in order). So did an earlier version, whose cases guided its changes. It ran at its own doses, on flat faces, and is fitted to no case, but wasn't built blind to any. Growth counted, self-limited or not, at any temperature that the paper tried, unless one foreign solid stayed favoured. The figures are rev-vdW-DF2's. Its new cases are too few for a pass. Of 6 processes that grew the metal, it grew it in 3, but all of those are just old cases with one more dose. In 6 that grew an oxide or a nitride, it grew no metal, but nothing else either. For 7 precursors, its temperatures of decomposition were a mean 219 K from the published ones (42% of the absolute temperature; +162 K with its sign), or 120 K (23%; +40 K) if their carbon can become graphite, against 85 K for guessing their median. Many of the published ones are only upper bounds, and one is disputed. On the old cases, which are no test of the changes, it grew the metal in 19 of the 24 that did (RPBE in 4, and rev-vdW-DF2 in 2 if every adsorbate crowds every other), and wrongly in 3 of the 11 that didn't. It was off by 78 K (16%; +58 K) in 18 lowest reported temperatures of growth, against 47 K for guessing, and by 267 K (50%; +255 K) in 8 of decomposition, or 126 K (24%; +37 K) with graphite, against 86 K. Temperatures outside 50 to 650 °C count as those ends, and without graphite 9 of the 15 precursors didn't decompose below 650 °C. Most of the processes that grew the metal burn the ligands of Ru, Rh or Ir, and none confirms the model's growth from a chloride, or of a silicide or an aluminide. The model also missed our pass mark on published processes for Co, Cu, Ni, Pt, W and four nitrides, with no silicide or aluminide among them. They were listed beforehand, but the model was then changed after runs on closely related cycles, and a few weren't calculated. In rev-vdW-DF2 it grew the metal in 13 of 15 that did (7 if every adsorbate crowds every other, and 4 in RPBE), though two of those were only a Cu precursor's own decomposition. The count stayed at 13 until more of nitrogen's steps were added, which made it 14, but that came after these results had been seen, so the gain is no test. It grew the metal in just 2 of 12 more that had been set aside as poorer tests. It grew a conducting nitride in 2 of 10 that did, and only from 450 °C. Of 28 that gave an oxide, another nitride or nothing, it wrongly grew the conductor in 11 (4 with that crowding), and nothing in 14. With O₂ or O₃ as the only co-reactant, all 12 processes of Co, Cu, Ni and W really gave oxides, but it gave the metal in 7. It was off by a mean 122 K (23% of the absolute temperature; +89 K with its sign) in 11 lowest reported temperatures of growth, most of all on the nitrides, against 79 K for guessing their median. In 11 temperatures of decomposition, many only bounds and none on Cu or Ni, it was off by 264 K (51%; +264 K), or 135 K (26%; +84 K) with graphite, against 66 K. Those figures count as 650 °C the 2 that didn't grow below that, and the 7 that didn't decompose (1 with graphite)."], "members": [{"member": "η₂-CuAl(001)", "note": "Any metal from the precursor by itself grows at this compound face's rates, though it would soon cover the face, so such growth may be false. As the precursor lands, a ligand already lets go of much of its hold on the metal, so its binding includes that, and its first barriers aren't those of the whole molecule. Whether a search finds such a form is partly chance, and can make similar precursors' binding differ by over 2 eV. The precursor's carbon has no sink in the model's main runs, so any that stays shuts the face, and limits the growth by assumption. A lack of deposition by the precursor alone, or a window's upper end, is therefore no sign that it's stable. In the other limit, if its carbon can also become graphite with no barrier, which may be too easy, the precursor alone first goes on depositing at 175 °C in rev-vdW-DF2. Only bare C atoms and chains become graphite, so any other fragments can jam the face, and delay that by over 100 K. At 125 to 200 °C in rev-vdW-DF2; 125 to 200 °C in optB88-vdW; 175 °C in RPBE the cycles don't settle, but swing, and their mean is given. Such swings need the model's uniform layer, and may not be real. In rev-vdW-DF2 at 150 to 175, 250 to 275 and 400 °C a dose converts or removes nearly all of the main solid in the one layer within reach, so with a deeper reach it might go on. Near or below the simulated amounts of O*, DFT's layers rebuild the face or react, so their saturation is unsure, and a real face may go on reacting.", "rev-vdW-DF2": 0.0, "r²SCAN+rVV10": 0.0, "optB88-vdW": 0.0, "RPBE": 0.0}, {"member": "θ-CuAl₂(001)", "note": "As the precursor lands, a ligand already lets go of much of its hold on the metal, so its binding includes that, and its first barriers aren't those of the whole molecule. Whether a search finds such a form is partly chance, and can make similar precursors' binding differ by over 2 eV. The precursor's carbon has no sink in the model's main runs, so any that stays shuts the face, and limits the growth by assumption. A lack of deposition by the precursor alone, or a window's upper end, is therefore no sign that it's stable. In the other limit, if its carbon can also become graphite with no barrier, which may be too easy, the precursor alone still stops up to 650 °C in rev-vdW-DF2. Other residues, or fragments that don't reach bare C, can still shut the face, so that is no sign of stability either. At 200 °C in RPBE the cycles don't settle, but swing, and their mean is given. Such swings need the model's uniform layer, and may not be real. Near or below the simulated amounts of Cu*, dmap* and O*, DFT's layers rebuild the face or react, so their saturation is unsure, and a real face may go on reacting.", "rev-vdW-DF2": 0.0, "r²SCAN+rVV10": 0.0, "optB88-vdW": 0.0, "RPBE": 0.0}, {"member": "θ-CuAl₂(101)", "note": "As the precursor lands, a ligand already lets go of much of its hold on the metal, so its binding includes that, and its first barriers aren't those of the whole molecule. Whether a search finds such a form is partly chance, and can make similar precursors' binding differ by over 2 eV. The precursor's carbon has no sink in the model's main runs, so any that stays shuts the face, and limits the growth by assumption. A lack of deposition by the precursor alone, or a window's upper end, is therefore no sign that it's stable. In the other limit, if its carbon can also become graphite with no barrier, which may be too easy, the precursor alone still stops up to 650 °C in rev-vdW-DF2. Other residues, or fragments that don't reach bare C, can still shut the face, so that is no sign of stability either. Near or below the simulated amounts of Cu*, dmap* and O*, DFT's layers rebuild the face or react, so their saturation is unsure, and a real face may go on reacting.", "rev-vdW-DF2": 0.0, "r²SCAN+rVV10": 0.0, "optB88-vdW": 0.0, "RPBE": 0.0}], "agreement": {"margin": 25.0, "all methods but RPBE": {"on_each_member's_sign": {"agree": 0, "disagree": 0, "too_close_to_tell": 3}, "on_each_pair's_order": {"agree": 0, "disagree": 0, "too_close_to_tell": 3}}, "all methods": {"on_each_member's_sign": {"agree": 0, "disagree": 0, "too_close_to_tell": 3}, "on_each_pair's_order": {"agree": 0, "disagree": 0, "too_close_to_tell": 3}}, "r²SCAN+rVV10 against rev-vdW-DF2": {"on_each_member's_sign": {"agree": 0, "disagree": 0, "too_close_to_tell": 3}, "on_each_pair's_order": {"agree": 0, "disagree": 0, "too_close_to_tell": 3}, "mean_difference": 0.0, "mean_absolute_difference_as_percent_of_the_mean_size": null, "mean_absolute_difference_in_changes_between_members_as_percent_of_their_mean_size": null}, "optB88-vdW against rev-vdW-DF2": {"on_each_member's_sign": {"agree": 0, "disagree": 0, "too_close_to_tell": 3}, "on_each_pair's_order": {"agree": 0, "disagree": 0, "too_close_to_tell": 3}, "mean_difference": 0.0, "mean_absolute_difference_as_percent_of_the_mean_size": null, "mean_absolute_difference_in_changes_between_members_as_percent_of_their_mean_size": null}, "RPBE against rev-vdW-DF2": {"on_each_member's_sign": {"agree": 0, "disagree": 0, "too_close_to_tell": 3}, "on_each_pair's_order": {"agree": 0, "disagree": 0, "too_close_to_tell": 3}, "mean_difference": 0.0, "mean_absolute_difference_as_percent_of_the_mean_size": null, "mean_absolute_difference_in_changes_between_members_as_percent_of_their_mean_size": null}}}]}